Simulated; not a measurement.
{"property": "ideal compressive strength", "host": "WC", "host_structure": "WC-type", "load": "compression along [1 0 -1 0]", "series": ["Ideal strengths of WC-type WC", "The ideal strength of WC-type crystals in compression along [1 0 -1 0]"], "definition": "The crystal is shortened along [1 0 -1 0], which is z, with its atoms and the other five stresses relaxed. The stress and strain along z count as positive in compression. The x axis is along [-1 2 -1 0]. The ideal strength is the first peak of the true stress against the engineering strain, along a path that keeps the cell's periodicity and the symmetry that the load leaves. It is an upper bound for a crystal with no defects, and real ones usually fail far below it.", "method": "r²SCAN, PBEsol and RPBE each relaxed the crystal and followed its own path, in VASP 6.6.1 (a patched build), in a cell of 2 atoms with 9,261 k-points and Methfessel–Paxton smearing of 0.2 eV. All values are from plane waves to 600 eV and the PAW datasets W_sv_GW and C_GW_new. Stresses were corrected for the basis's Pulay stress. An optimiser of ours relaxed whatever the load's symmetry leaves free, until what was left should change the stress by about 1% or 0.02 GPa, though a point, even the peak, can be some 6% high where the crystal is about to give way. The highest point was then nudged, within that symmetry, and relaxed again more tightly. A fall of under 2% or 0.12 GPa isn't counted as a peak. The peak is the highest calculated point, so its strain can be off by half a step, and its stress can be about 2% low. The runs had no spin, and at the highest stress a start from parallel moments found no lower state. r²SCAN's path was tested near its highest stress, and further back if it was unstable there. The test took the phonons by finite displacements (Phonopy), at the 16 wavevectors of a supercell of 32 atoms with 216 k-points, and long waves in every direction from the elastic constants under that stress. It misses instabilities at other wavevectors, and any that has healed by that strain. Wavevectors are in the conventional cell's reciprocal vectors. There is no spin–orbit coupling, zero-point motion or temperature.", "known_errors": "Values of this sort haven't been checked against measurements. In a sample of cases, a finer k-mesh with less smearing moved most peaks by under 1%, but several metals' by up to 7%. Where a curve pauses, the mesh can also decide whether that pause counts as the first peak, and so change the value severalfold. Single points in a second code, our DFT code, on the same structures gave most peak stresses within 2%, and all over 1 GPa within 6%. A metal's first slope is less certain than its peak. ", "peak_stress_GPa": {"r2SCAN": 109.5, "PBEsol": 103.9, "RPBE": 100.2}, "agreement": "The methods span 9.3 GPa, or 9% of their mean size.", "strain_at_the_peak_percent": {"r2SCAN": 16.0, "PBEsol": 15.3, "RPBE": 15.6}, "how_the_path_ends": {"r2SCAN, PBEsol and RPBE": "The stress passes through a smooth peak."}, "earlier_instability": "In r²SCAN the path becomes unstable at about 15.8% strain and 109.1 GPa, which is 100% of its highest stress, by a long elastic wave that runs along about (-0.7, 0, 0.7) in x, y and z and moves the atoms along (0.8, 0, 0.6). Beyond that the crystal would leave this path. It may fail there, or turn into a less symmetric form that carries more, which wasn't followed.", "peak_stress_over_modulus_under_this_load_r2SCAN": 0.171, "unstrained_crystal": {"space_group": "P-6m2 (187)", "conventional_cell_to_which_the_indices_refer": {"r2SCAN": {"a_ang": 2.912, "c_ang": 2.836, "gamma": 120.0}, "PBEsol": {"a_ang": 2.899, "c_ang": 2.828, "gamma": 120.0}, "RPBE": {"a_ang": 2.933, "c_ang": 2.857, "gamma": 120.0}}, "modulus_under_this_load_from_the_elastic_constants_r2SCAN_GPa": 642, "the_same_from_a_parabola_through_the_path's_first_three_points_r2SCAN_GPa": 638, "structure_r2SCAN": {"cell_ang": [[-1.456, 0.0, 2.522], [2.912, 0.0, 0.0], [0.0, 2.836, 0.0]], "atoms_ang": ["W 0.000 0.000 0.000", "C 1.456 1.418 0.841"]}}, "path_r2SCAN": {"columns": ["strain_percent", "stress_GPa", "energy_meV_per_atom", "volume_change_percent", "strain_along_x_percent", "strain_along_y_percent", "the_W–C_bond_that_stretches_most_ang"], "rows": ["0.0 | 0.0 | 0.0 | 0.0 | 0.0 | 0.0 | 2.199", "0.8 | 5.2 | 1.4 | -0.5 | 0.2 | 0.1 | 2.199", "2.0 | 13.3 | 8.6 | -1.1 | 0.6 | 0.2 | 2.198", "4.0 | 27.6 | 35.5 | -2.2 | 1.4 | 0.5 | 2.198", "6.0 | 43.1 | 82.3 | -3.3 | 2.2 | 0.6 | 2.198", "8.0 | 59.6 | 151.4 | -4.3 | 3.2 | 0.8 | 2.2", "10.0 | 75.9 | 243.6 | -5.3 | 4.3 | 0.9 | 2.202", "12.0 | 90.9 | 358.7 | -6.1 | 5.8 | 0.9 | 2.206", "14.0 | 104.8 | 495.4 | -6.8 | 7.5 | 0.8 | 2.213", "16.0 | 109.5 | 648.9 | -6.9 | 10.4 | 0.4 | 2.227", "17.0 | 108.3 | 727.4 | -6.9 | 12.1 | 0.0 | 2.235", "18.0 | 99.5 | 802.3 | -6.5 | 14.7 | -0.6 | 2.248"]}, "tests_of_stability_r2SCAN": {"columns": ["strain_percent", "lowest_phonon", "stiffness_of_the_softest_long_wave_GPa"], "rows": ["10.0 | 5.02 THz at q = (0, 0, 0.5) | 190.3", "14.0 | 4.78 THz at q = (0, 0, 0.5) | 103.8", "16.0 | 4.50 THz at q = (0, 0, 0.5) | -10.1"]}, "path_PBEsol_strain_percent_and_stress_GPa": "0.0 -0.02; 0.8 5.07; 2.0 13.1; 4.0 27.1; 6.0 42.0; 8.0 58.2; 10.0 74.4; 12.0 88.6; 14.0 101.6; 15.3 103.9; 15.8 103.7; 16.0 103.0; 16.5 101.8; 17.0 99.9; 18.0 85.7", "path_RPBE_strain_percent_and_stress_GPa": "0.0 0.01; 0.8 4.78; 2.0 12.3; 4.0 25.4; 6.0 39.7; 8.0 55.0; 10.0 70.7; 12.0 84.0; 14.0 95.7; 14.8 98.3; 15.6 100.2; 16.0 99.9; 16.5 98.4; 17.0 97.9; 18.0 86.7", "at_the_highest_stress_r2SCAN": {"space_group": "Amm2 (38)", "stresses_xx_yy_zz_yz_xz_xy_GPa_tension_positive": [0.14, 0.09, -109.5, 0.0, 0.0, 0.0], "bonds_in_the_cell_with_their_lengths_unstrained_and_here_ang": ["4 W–C: 2.20 to 2.23", "2 W–C: 2.20 to 2.09"], "structure": {"cell_ang": [[-1.608, 0.0, 2.118], [3.215, 0.0, 0.0], [0.0, 2.847, 0.0]], "atoms_ang": ["W 0.000 0.000 0.058", "C 1.608 1.423 0.648"]}}, "run_times": ["r²SCAN relaxation of the crystal, in VASP (2 atoms): 256 s on 16 vCPUs (AMD EPYC).", "r²SCAN relaxations along the path, in VASP (2 atoms): 1,002 s on 16 vCPUs (AMD EPYC).", "r²SCAN single point at the peak, and a trial of moments, in VASP (2 atoms): 263 s on 16 vCPUs (AMD EPYC).", "r²SCAN phonons and stiffness of the unstrained crystal, in VASP (32 atoms): 1,684 s on 32 vCPUs (Intel Xeon).", "r²SCAN phonons and stiffness of the strained crystal, in VASP, 3 runs (32 atoms): 3,498 to 4,334 s each on 32 vCPUs (AMD EPYC).", "PBEsol relaxation of the crystal, in VASP (2 atoms): 64 s on 16 vCPUs (AMD EPYC).", "PBEsol relaxations along the path, in VASP (2 atoms): 846 s on 16 vCPUs (AMD EPYC).", "RPBE relaxation of the crystal, in VASP (2 atoms): 47 s on 16 vCPUs (AMD EPYC).", "RPBE relaxations along the path, in VASP (2 atoms): 795 s on 16 vCPUs (AMD EPYC)."]}